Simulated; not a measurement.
{"formula": "MgSnTeO6", "space_group": "P-31c", "property": "lattice thermal conductivity", "of": {"temperature_K": 600}, "method": {"name": "the phonons' Boltzmann equation with three-phonon, four-phonon and isotope scattering, and wave-like tunnelling between branches, on forces from r²SCAN", "program": "The DFT code, phono3py 4.13 and FourPhonon 1.3, with our own scripts for the force constants", "known_error": "In our test of r²SCAN near 300 K on 44 crystals that are bonded in three dimensions, it lay typically 13% above single crystals' measured values and 50% above polycrystals', and one in ten was off by a factor of 2."}, "notes": ["The crystal is taken as perfectly ordered, and any mixing of its elements on one kind of site, as in a solid solution, would usually lower the conductivity, and greatly if their masses differ widely.", "The conductivity is a mean over directions, for the perfect lattice as it is at 0 K, whether or not that survives to this temperature.", "The force constants were fitted to the forces in 78 randomly displaced supercells, with Born charges found by perturbation theory with r²SCAN.", "The strongest bonds set the cubic forces' share, which says little of a loosely held atom.", "The carriers' medians are weighted by the heat that each mode carries, and that of the free path needn't be the product of the other two. These medians follow whichever modes still carry the heat, so more scattering can raise them.", "The carriers' speed along a direction is only its part that way, and the figures that name no direction are of the mean.", "Branches are counted from the lowest at each wavevector.", "The phonons' mesh has 405 wavevectors, and a listed mode's share of the heat is that of all its equivalent wavevectors together. The modes nearest Γ also stand for the longer waves that the mesh misses, so their shares, and those of the lowest frequencies, depend on the mesh.", "Tunnelling between branches is in the conductivity, and is left out of the shares of the heat and of the medians.", "Wavevectors q are in the reciprocal axes of the conventional cell.", "The values leave out spin–orbit coupling.", "The remaining notes are on the crystal's structure and ground state.", "The gap in r²SCAN is typically 20 to 30% too narrow, by our tests."], "values": {"conductivity_W_per_m_K": 4.3, "conductivity_by_axis_W_per_m_K": {"a": 5.2, "b": 5.2, "c": 2.3}, "isotopically_pure_conductivity_W_per_m_K": 4.3, "conductivity_in_100_nm_grains_W_per_m_K": 3.5, "conductivity_by_axis_within_one_100_nm_grain_W_per_m_K": {"a": 4.2, "b": 4.2, "c": 2.0}, "frequency_below_which_heat_is_carried_in_100_nm_grains_cm-1": {"50%": 100, "90%": 266}, "percent_of_heat_by_the_lowest_three_branches_in_100_nm_grains": 42, "lattice_thermal_diffusivity_mm2_per_s": 1.3, "isochoric_heat_capacity_MJ_per_m3_K": 3.23, "heat_carriers": {"median_free_path_nm": 16, "median_speed_km_per_s": 3.3, "median_lifetime_ps": 4.1, "percent_of_heat_capacity_that_carries_half_the_heat": 1.0}, "heat_carriers_along_the_best_direction": {"median_speed_km_per_s": 2.8, "median_lifetime_ps": 4.1, "percent_of_heat_capacity_that_carries_half_the_heat": 0.63}, "heat_carriers_along_the_worst_direction": {"median_speed_km_per_s": 2.0, "median_lifetime_ps": 4.8, "percent_of_heat_capacity_that_carries_half_the_heat": 0.6}, "frequency_below_which_heat_is_carried_cm-1": {"50%": 95, "90%": 225}, "percent_of_heat_by_frequency_cm-1": {"0 to 50": 16, "50 to 100": 40, "100 to 150": 24, "150 to 200": 9, "200 to 250": 3, "250 to 300": 3, "300 to 350": 1, "over 350": 5}, "percent_of_heat_by_branch": {"1": 10, "2": 23, "3": 15, "4": 6, "5": 13, "6": 4, "7 to 54": 29}, "modes_that_carry_the_most_heat": [{"branch": 2, "at": "q = (1/9, 0, 0)", "equivalent_wavevectors": 6, "frequency_cm-1": 31, "speed_km_per_s": 3.7, "lifetime_ps": 35, "percent_of_heat": 6.8}, {"branch": 3, "at": "q = (1/9, 0, 0)", "equivalent_wavevectors": 6, "frequency_cm-1": 58, "speed_km_per_s": 6.9, "lifetime_ps": 9.6, "percent_of_heat": 6.4}, {"branch": 2, "at": "q = (1/9, 0, 1/5)", "equivalent_wavevectors": 12, "frequency_cm-1": 38, "speed_km_per_s": 3.3, "lifetime_ps": 14, "percent_of_heat": 3.7}, {"branch": 3, "at": "q = (1/9, 0, 1/5)", "equivalent_wavevectors": 12, "frequency_cm-1": 66, "speed_km_per_s": 6.1, "lifetime_ps": 4.2, "percent_of_heat": 3.7}, {"branch": 5, "at": "q = (2/9, 0, 1/5)", "equivalent_wavevectors": 12, "frequency_cm-1": 114, "speed_km_per_s": 5.7, "lifetime_ps": 5.3, "percent_of_heat": 3.1}, {"branch": 5, "at": "q = (1/9, 1/9, 1/5)", "equivalent_wavevectors": 6, "frequency_cm-1": 103, "speed_km_per_s": 5.8, "lifetime_ps": 7.2, "percent_of_heat": 2.4}, {"branch": 4, "at": "q = (1/9, 1/9, 0)", "equivalent_wavevectors": 6, "frequency_cm-1": 98, "speed_km_per_s": 6.4, "lifetime_ps": 5.5, "percent_of_heat": 2.3}, {"branch": 5, "at": "q = (2/9, 0, 0)", "equivalent_wavevectors": 6, "frequency_cm-1": 112, "speed_km_per_s": 6.2, "lifetime_ps": 5.9, "percent_of_heat": 2.1}], "heat_capacity_weighted_anharmonic_linewidth_percent_of_frequency": 3.0, "cubic_forces_at_classical_thermal_displacements_percent_of_harmonic": 18, "four_phonon_percent_of_heat_carrying_phonons_scattering": 9, "tunnelling_percent_of_conductivity": 11}, "structure": {"cell": {"a": 5.198, "c": 9.012}, "sites": [["Mg", "2b", 0, 0, 0], ["Sn", "2c", "1/3", "2/3", 0.25], ["Te", "2d", "2/3", "1/3", 0.25], ["O", "12i", -0.0195, 0.3405, 0.1319]], "relaxed_in": "r²SCAN", "starting_structure": "a guess, made by putting other elements into a known structure and scaling its cell"}, "ground_state": {"method": "r²SCAN", "program": "dft", "energy_above_hull_meV_per_atom": 67, "magnetic_order": "none"}, "notes_on_the_results": {"notes": ["The conductivity would be 10% higher without four-phonon scattering, and 1% lower in the relaxation-time approximation.", "Our own correction for the longest sound waves, which phono3py's mesh samples poorly, gives 11% of the conductivity.", "The grains' walls are taken to scatter every phonon. The conductivity in grains includes 0.46 W/(m K) of tunnelling, which was calculated again with the walls' scattering added to the modes' widths. The values by axis within one grain include tunnelling.", "Tunnelling isn't calculated again for the mean values without four-phonon scattering and with one isotope of each element, but is held at 0.46 W/(m K).", "By the fitted force constants, the lowest optical mode at Γ is 79 cm⁻¹, moving the atoms mostly perpendicular to c, with 38% of its kinetic energy on Sn, 37% on Te and 25% on O; and the lowest mode of the waves that double the cell, at A, is 53 cm⁻¹, moving the atoms mostly perpendicular to c, with 36% of its kinetic energy on Te, 35% on Sn and 25% on O. A mode can be low because its atoms are heavy, so these shares needn't show which atom is held most loosely.", "A separate calculation of its harmonic spectrum, by frozen waves, found no imaginary mode at its own wavevectors.", "The remaining notes are on the crystal's structure and ground state.", "The crystal lies 67 meV per atom above another structure of this formula, one built by analogy with a form of MnSnTeO₆, in space group P321."]}, "run_times": {"this_property": ["Drawing of randomly displaced supercells: 2 s on 4 vCPUs (Intel Xeon).", "r²SCAN single point, 76 runs: from 6 s (54 atoms, 2×2×2 k-mesh) to 23 s (72 atoms, 2×2×2 k-mesh) on 16 vCPUs, summing to 15 min.", "r²SCAN single point, 6 runs (54 atoms, 6 k-points): 15 to 19 s each on 4 vCPUs (AMD EPYC), summing to 1.7 min.", "r²SCAN DFPT permittivity and Born charges with their ground state (18 atoms, 48 k-points, further k-points of its own for the field's response): 19 s on 16 vCPUs (AMD EPYC).", "phono3py and FourPhonon, phonon Boltzmann transport with three-phonon scattering and randomly sampled four-phonon processes, after a fit of force constants to given forces (18 atoms, 405 three-phonon q-points): 3.8 min on 16 vCPUs (AMD EPYC).", "Together these used 5.2 vCPU-hours."]}}